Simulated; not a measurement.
{"material": "Pm-3m BaSnO₃(100) on F-43m ScPtSb(100)", "family": "junctions of semiconductors and insulators", "design": {"substrate": "ScPtSb", "film": "BaSnO3", "fit": 1}, "method": "One abrupt interface between two stoichiometric slabs in vacuum, at 0 K, with the film strained to the substrate. Indices are on the axes of each space group's standard setting. Each crystal was relaxed beforehand in r²SCAN+rVV10 in VASP. The learned potential PET-MAD ranked its faces and endings, and with D3 chose the arrangement, and but for magnetic metals and some other magnets set the film's thinning and inner displacements and each slab's far face, which DFT holds as they are. r²SCAN+rVV10 in our DFT code (PAW, 480 eV, dipole correction) relaxed up to 6 Å on each side of the interface, and the same atoms of each slab alone, for up to three pairs of endings. The values are those of the pair with the highest work of separation less the cost of its two cuts, which is the potential's less what the bare slabs gain in DFT. Band edges are those of the unstrained bulk crystals in HSE06, plus any spin–orbit shift from r²SCAN in VASP, lined up by the atoms' potentials in each slab's middle, and followed to the interface along any field there.", "check_against_measurements": {"summary": "The valence offsets were compared with published measurements on 103 pairs, whatever face was measured, and the conduction offsets on 40, many of them derived from measured gaps. They were 0.91 and 0.93 eV off (root mean square). Half of the valence offsets were within 0.38 eV, but 19 missed by over 1 eV, and the worst by 3.9 eV. Sorted afterwards, those with a face that is said to be made neutral by a partly filled plane, or with a warning of a field, did no better than predicting no change, and those with a gap of over 6 eV were about 1.2 eV off. The work and the dipole are unchecked. About a fifth of the library was added after this comparison: most of its magnets, ordered alloys and semimetals, every crystal of over 24 atoms, and those with Pr, Nd or a noble gas.", "properties": {"valence offset": {"bar": "missed, with a mean error in a change of 0.92 eV, against a bar of 0.35 and 1.76 for predicting no change", "least_change_taken_as_resolved": "0.95 eV"}, "conduction offset": {"bar": "missed, with a mean error in a change of 0.70 eV, against a bar of 0.35 and 1.42 for predicting no change", "least_change_taken_as_resolved": "0.95 eV"}}}, "known_limit": "Our DFT code often warns that a k-mesh, which is shifted off Γ, lacks the crystal's symmetry. For 107 bulk crystals with that warning, the HSE06 gaps were within 0.1 eV of VASP's. Its effect on the slabs is untested.", "warnings": ["Nothing tests how far the two crystals would react in time, or whether this interface could be grown. Other faces, endings or oxygen contents can give very different values."], "caution": "Some of these results are doubtful; see the notes after them.", "substrate": {"formula": "ScPtSb", "space_group": "F-43m", "lattice_lengths_A": [6.338, 6.338, 6.338], "face": "(100)", "cells_in_the_ending": 2, "outer_planes_before_relaxing": "Pt, Sc₂Sb₂ at 1.6 Å", "on_the_relaxed_bare_face": "each element's outermost atom lies at a depth of 0.0 Å for Pt, 1.0 Å for Sb and 1.2 Å for Sc", "hse06_gap_eV": 0.78, "r2scan_rvv10_gap_without_spin_orbit_coupling_eV": 0.75, "spin_orbit_coupling_included": true, "bare_ionisation_energy_eV": 3.99, "bare_electron_affinity_eV": 3.22}, "film": {"formula": "BaSnO3", "space_group": "Pm-3m", "lattice_lengths_A": [4.123, 4.123, 4.123], "face": "(100)", "cells_in_the_ending": 1, "outer_planes_before_relaxing": "SnO₂, BaO at 2.1 Å", "on_the_relaxed_bare_face": "each element's outermost atom lies at a depth of 0.0 Å for O, 0.0 Å for Sn and 2.1 Å for Ba", "note": "The lattice lengths are the unstrained crystal's, and the bare levels the strained film's.", "hse06_gap_eV": 2.58, "r2scan_rvv10_gap_without_spin_orbit_coupling_eV": 1.63, "spin_orbit_coupling_included": true, "bare_ionisation_energy_eV": 6.8, "bare_electron_affinity_eV": 4.21}, "fit": "5 cells of BaSnO₃(100) on 4 of ScPtSb(100), with [02-1] along [01-1], in 80.4 Å² and 209 atoms; the film is strained by −2.8% and −2.8% in the plane and +2.0% along its normal", "values": {"valence_offset_eV": -3.06, "conduction_offset_eV": -1.25, "work_of_separation_J_per_m2": 1.95, "shortest_distance_across_A": 1.95, "interface_dipole_eV": -0.25, "alignment": "a broken gap (type III), with the lower conduction edge in BaSnO₃ and the higher valence edge in ScPtSb"}, "standard_errors": {"valence_offset_eV": 0.2, "conduction_offset_eV": 0.2, "interface_dipole_eV": 0.2}, "definitions": {"valence_offset_eV": "The film's valence edge less the substrate's.", "conduction_offset_eV": "The film's conduction edge less the substrate's.", "work_of_separation_J_per_m2": "The energy to part the interface into two relaxed slabs, with the film still strained.", "shortest_distance_across_A": "The shortest distance between an atom of the substrate and one of the film.", "interface_dipole_eV": "How far joining raises the film's levels against the substrate's, from where a common vacuum level puts them.", "standard_errors": "Rough allowances for tied endings, a field in a slab, charge in r²SCAN's bands or a semimetal's gap on the k-mesh. They aren't statistical, and leave out the method's own error."}, "search": ["the learned potential PET-MAD, with D3's dispersion, relaxed 32 placings of 2 pairs of endings, and has a work of separation of 2.12 J/m² for this one", "ScPtSb(100) is made neutral by a partly filled outer plane, and ends, before relaxing and in 2 cells of its face, in Pt, Sc₂Sb₂ at 1.6 Å", "BaSnO₃ ends, before relaxing and in one cell of its face, in SnO₂, BaO at 2.1 Å"], "other_endings": ["in the same DFT with BaSnO₃ ending in BaO, SnO₂ at 2.1 Å, which ranks 1.33 J/m² behind: valence offset −2.39 eV, conduction offset −0.58 eV, dipole −1.59 eV and work of separation 0.62 J/m², with a bare ionisation energy of 4.79 eV for BaSnO₃ and O–Pt nearest across (its joined cell's furthest atom, of Pt, moved 0.79 Å; less sure, for a field in a slab)"], "bonding": "shortest distance across 1.95 Å (O–Sc, the film's atom first); contacts within 1.17 times their covalent radii and 0.7 Å of both atoms' shortest: O–Sc 8.7 per nm² at 1.95–2.16 Å, Sn–Pt 2.5 per nm² at 2.62–2.64 Å, Sn–Sb 2.5 per nm² at 3.12–3.18 Å", "structure": {"cell_A": [[0.0, 8.964, 0.0], [-8.964, 0.0, 0.0], [0.0, 0.0, 56.0]], "symbols": "Pt Sc Sb Sc Sb Pt Pt Sc Sb Sc Sb Pt Pt Sc Sb Sc Sb Pt Pt Sc Sb Sc Sb Pt Pt Sc Sb Sc Sb Pt Pt Sc Sb Sc Sb Pt Pt Sc Sb Sc Sb Pt Pt Sc Sb Sc Sb Pt Pt Sc Sb Sc Sb Pt Pt Sc Sb Sc Sb Pt Pt Sc Sb Sc Sb Pt Pt Sc Sb Sc Sb Pt Pt Sc Sb Sc Sb Pt Pt Sc Sb Sc Sb Pt Ba O Sn O O Ba O Sn O O Ba O Sn O O Ba O Sn O O Ba O Sn O O Ba O Sn O O Ba O Sn O O Ba O Sn O O Ba O Sn O O Ba O Sn O O Ba O Sn O O Ba O Sn O O Ba O Sn O O Ba O Sn O O Ba O Sn O O Ba O Sn O O Ba O Sn O O Ba O Sn O O Ba O Sn O O Ba O Sn O O Ba O Sn O O Ba O Sn O O Ba O Sn O O Ba O Sn O O Ba O Sn O O", "substrate_atoms": 84, "positions_from_the_learned_potential_A": [[-2.24, 4.48, 6.97], [-4.51, 4.48, 8.15], [-6.72, 6.55, 7.97], [-8.93, 4.48, 8.15], [-6.72, 2.42, 7.97], [-8.96, 6.72, 9.67], [-8.96, 2.24, 9.67], [-6.72, 2.25, 11.23], [-0.0, 4.48, 11.25], [-2.24, 2.24, 11.23], [-8.96, 0.0, 11.25], [-2.24, 4.48, 12.82], [-6.72, 4.48, 12.82], [-4.48, 4.48, 14.4], [-2.24, 2.24, 14.4], [0.0, 4.48, 14.4], [-6.72, 2.24, 14.4], [0.0, 6.72, 15.99], [0.0, 2.24, 15.99], [-2.24, 6.72, 17.57], [0.0, 4.48, 17.57], [-2.24, 2.24, 17.57], [0.0, 0.0, 17.57], [-2.24, 4.48, 19.16], [-6.72, 4.48, 19.16], [-4.48, 4.48, 20.74], [-2.24, 2.24, 20.74], [0.0, 4.48, 20.74], [-6.72, 2.24, 20.74], [0.0, 6.72, 22.33], [0.0, 2.24, 22.33], [-2.25, 6.72, 23.89], [-8.92, 4.5, 23.92], [-2.24, 2.28, 23.84], [-0.01, 8.95, 23.91], [-2.19, 4.54, 25.46], [-6.67, 4.51, 25.55], [-8.92, 8.67, 27.37], [-1.56, 2.21, 26.74], [-0.06, 4.71, 27.33], [-5.31, 1.81, 26.64], [-7.88, 2.25, 27.02], [-6.72, 8.96, 6.97], [-0.03, 0.0, 8.15], [-2.24, 2.06, 7.97], [-4.45, 0.0, 8.15], [-2.24, 6.9, 7.97], [-4.48, 2.24, 9.67], [-4.48, 6.72, 9.67], [-2.24, 6.73, 11.23], [-4.48, 0.0, 11.25], [-6.72, 6.72, 11.23], [-4.48, 4.48, 11.25], [-6.72, 0.0, 12.82], [-2.24, 0.0, 12.82], [0.0, 0.0, 14.4], [-6.72, 6.72, 14.4], [-4.48, 0.0, 14.4], [-2.24, 6.72, 14.4], [-4.48, 2.24, 15.99], [-4.48, 6.72, 15.99], [-6.72, 2.24, 17.57], [-4.48, 0.0, 17.57], [-6.72, 6.72, 17.57], [-4.48, 4.48, 17.57], [-6.72, 0.0, 19.16], [-2.24, 0.0, 19.16], [0.0, 0.0, 20.74], [-6.72, 6.72, 20.74], [-4.48, 0.0, 20.74], [-2.24, 6.72, 20.74], [-4.48, 2.24, 22.33], [-4.48, 6.72, 22.33], [-6.74, 2.27, 23.96], [-4.5, 8.95, 23.91], [-6.72, 6.68, 23.92], [-4.46, 4.48, 23.92], [-6.81, 8.9, 25.46], [-2.25, 8.96, 25.39], [-4.34, 4.82, 27.11], [-6.72, 6.71, 27.1], [-3.45, 2.0, 28.93], [-2.21, 6.82, 27.0], [-4.49, 8.18, 27.23], [-7.05, 0.23, 48.94], [-4.36, 8.3, 49.03], [-4.36, 8.3, 46.95], [-5.26, 1.13, 46.94], [-6.15, 7.4, 46.94], [-7.05, 0.23, 44.82], [-4.36, 8.3, 44.84], [-4.36, 8.3, 42.74], [-5.26, 1.13, 42.74], [-6.15, 7.4, 42.74], [-7.05, 0.23, 40.64], [-4.36, 8.3, 40.64], [-4.36, 8.3, 38.54], [-5.26, 1.13, 38.54], [-6.15, 7.4, 38.54], [-7.05, 0.23, 36.43], [-4.36, 8.3, 36.43], [-4.37, 8.29, 34.33], [-5.27, 1.09, 34.38], [-6.15, 7.36, 34.17], [-6.95, 0.31, 32.27], [-4.3, 8.43, 32.1], [-4.4, 8.21, 29.91], [-5.1, 1.54, 29.97], [-6.2, 7.53, 30.41], [-3.46, 2.02, 48.94], [-0.78, 1.13, 49.03], [-0.77, 1.13, 46.95], [-1.67, 2.92, 46.94], [-2.57, 0.23, 46.94], [-3.46, 2.02, 44.82], [-0.78, 1.13, 44.84], [-0.77, 1.13, 42.74], [-1.67, 2.92, 42.74], [-2.57, 0.23, 42.74], [-3.46, 2.03, 40.64], [-0.77, 1.13, 40.64], [-0.77, 1.13, 38.54], [-1.67, 2.92, 38.54], [-2.57, 0.23, 38.54], [-3.46, 2.03, 36.43], [-0.77, 1.13, 36.43], [-0.77, 1.12, 34.37], [-1.65, 2.92, 34.25], [-2.57, 0.22, 34.33], [-3.56, 2.03, 32.35], [-0.85, 0.98, 32.2], [-0.77, 1.11, 30.2], [-1.94, 2.82, 30.14], [-2.62, 0.37, 29.89], [-5.25, 5.61, 48.94], [-2.57, 4.71, 49.03], [-2.57, 4.71, 46.95], [-3.46, 6.51, 46.94], [-4.36, 3.82, 46.94], [-5.26, 5.61, 44.82], [-2.57, 4.71, 44.84], [-2.57, 4.72, 42.74], [-3.46, 6.51, 42.74], [-4.36, 3.82, 42.74], [-5.26, 5.61, 40.64], [-2.57, 4.72, 40.64], [-2.57, 4.72, 38.54], [-3.46, 6.51, 38.54], [-4.36, 3.82, 38.54], [-5.26, 5.61, 36.43], [-2.57, 4.72, 36.43], [-2.55, 4.71, 34.36], [-3.46, 6.5, 34.24], [-4.33, 3.83, 34.37], [-5.27, 5.55, 32.18], [-2.51, 4.67, 32.11], [-2.39, 4.82, 30.08], [-3.32, 6.54, 30.3], [-3.87, 4.06, 28.88], [-1.67, 7.4, 48.94], [-7.95, 6.5, 49.03], [-7.94, 6.51, 46.95], [-8.84, 8.3, 46.94], [-0.77, 5.61, 46.94], [-1.67, 7.4, 44.82], [-7.95, 6.51, 44.84], [-7.94, 6.51, 42.74], [-8.84, 8.3, 42.74], [-0.77, 5.61, 42.74], [-1.67, 7.4, 40.64], [-7.94, 6.51, 40.64], [-7.94, 6.51, 38.54], [-8.84, 8.3, 38.54], [-0.77, 5.61, 38.54], [-1.67, 7.4, 36.43], [-7.94, 6.51, 36.43], [-7.95, 6.52, 34.37], [-8.81, 8.3, 34.28], [-0.79, 5.64, 34.28], [-1.74, 7.42, 32.31], [-8.22, 6.45, 31.92], [-7.82, 6.46, 29.93], [-8.91, 8.34, 29.4], [-0.52, 5.19, 29.33], [-8.84, 3.82, 48.94], [-6.15, 2.92, 49.03], [-6.15, 2.92, 46.95], [-7.05, 4.71, 46.94], [-7.95, 2.02, 46.94], [-8.84, 3.82, 44.82], [-6.15, 2.92, 44.84], [-6.15, 2.92, 42.74], [-7.05, 4.72, 42.74], [-7.94, 2.03, 42.74], [-8.84, 3.82, 40.64], [-6.15, 2.92, 40.64], [-6.15, 2.92, 38.54], [-7.05, 4.72, 38.54], [-7.94, 2.03, 38.54], [-8.84, 3.82, 36.43], [-6.15, 2.92, 36.43], [-6.15, 2.94, 34.36], [-7.08, 4.75, 34.31], [-7.97, 2.04, 34.33], [-8.73, 3.79, 32.28], [-6.08, 2.96, 32.37], [-6.63, 2.8, 29.31], [-6.77, 4.67, 30.06], [-8.02, 2.01, 30.47]], "relaxed_positions_A": [[-2.24, 4.48, 6.97], [-4.51, 4.48, 8.15], [-6.72, 6.55, 7.97], [-8.93, 4.48, 8.15], [-6.72, 2.42, 7.97], [-8.96, 6.72, 9.67], [-8.96, 2.24, 9.67], [-6.72, 2.25, 11.23], [-0.0, 4.48, 11.25], [-2.24, 2.24, 11.23], [-8.96, 0.0, 11.25], [-2.24, 4.48, 12.82], [-6.72, 4.48, 12.82], [-4.48, 4.48, 14.4], [-2.24, 2.24, 14.4], [0.0, 4.48, 14.4], [-6.72, 2.24, 14.4], [0.0, 6.72, 15.99], [0.0, 2.24, 15.99], [-2.24, 6.72, 17.57], [0.0, 4.48, 17.57], [-2.24, 2.24, 17.57], [0.0, 0.0, 17.57], [-2.24, 4.48, 19.16], [-6.72, 4.48, 19.16], [-4.48, 4.48, 20.74], [-2.24, 2.24, 20.74], [0.0, 4.48, 20.74], [-6.72, 2.24, 20.74], [0.0, 6.72, 22.33], [0.0, 2.24, 22.33], [-2.25, 6.69, 23.87], [-8.91, 4.47, 23.93], [-2.24, 2.27, 23.88], [0.03, 8.96, 23.93], [-2.18, 4.51, 25.47], [-6.67, 4.43, 25.5], [-8.94, 8.74, 27.55], [-1.69, 2.18, 26.85], [-0.13, 4.7, 27.47], [-5.47, 2.02, 26.73], [-7.98, 2.26, 27.15], [-6.72, 8.96, 6.97], [-0.03, 0.0, 8.15], [-2.24, 2.06, 7.97], [-4.45, 0.0, 8.15], [-2.24, 6.9, 7.97], [-4.48, 2.24, 9.67], [-4.48, 6.72, 9.67], [-2.24, 6.73, 11.23], [-4.48, 0.0, 11.25], [-6.72, 6.72, 11.23], [-4.48, 4.48, 11.25], [-6.72, 0.0, 12.82], [-2.24, 0.0, 12.82], [0.0, 0.0, 14.4], [-6.72, 6.72, 14.4], [-4.48, 0.0, 14.4], [-2.24, 6.72, 14.4], [-4.48, 2.24, 15.99], [-4.48, 6.72, 15.99], [-6.72, 2.24, 17.57], [-4.48, 0.0, 17.57], [-6.72, 6.72, 17.57], [-4.48, 4.48, 17.57], [-6.72, 0.0, 19.16], [-2.24, 0.0, 19.16], [0.0, 0.0, 20.74], [-6.72, 6.72, 20.74], [-4.48, 0.0, 20.74], [-2.24, 6.72, 20.74], [-4.48, 2.24, 22.33], [-4.48, 6.72, 22.33], [-6.74, 2.24, 23.93], [-4.47, 8.94, 23.89], [-6.7, 6.68, 23.95], [-4.45, 4.48, 23.91], [-6.73, 8.96, 25.48], [-2.24, 8.94, 25.36], [-4.34, 4.89, 27.08], [-6.91, 6.66, 27.05], [-3.59, 2.1, 29.11], [-2.03, 6.82, 26.89], [-4.49, 7.71, 26.84], [-7.11, 0.32, 49.14], [-4.43, 8.38, 49.23], [-4.43, 8.38, 47.15], [-5.32, 1.21, 47.14], [-6.22, 7.49, 47.14], [-7.12, 0.32, 45.02], [-4.43, 8.39, 45.04], [-4.43, 8.39, 42.95], [-5.32, 1.21, 42.95], [-6.22, 7.49, 42.95], [-7.12, 0.32, 40.84], [-4.43, 8.39, 40.84], [-4.43, 8.39, 38.74], [-5.32, 1.21, 38.74], [-6.22, 7.49, 38.74], [-7.12, 0.32, 36.63], [-4.43, 8.39, 36.63], [-4.44, 8.38, 34.55], [-5.35, 1.2, 34.67], [-6.23, 7.44, 34.45], [-6.92, 0.38, 32.35], [-4.39, 8.48, 32.54], [-4.44, 8.05, 29.45], [-5.22, 1.99, 30.16], [-6.17, 7.57, 30.46], [-3.53, 2.11, 49.14], [-0.84, 1.21, 49.23], [-0.84, 1.21, 47.15], [-1.74, 3.0, 47.14], [-2.64, 0.32, 47.14], [-3.53, 2.11, 45.02], [-0.84, 1.21, 45.04], [-0.84, 1.21, 42.95], [-1.74, 3.01, 42.95], [-2.63, 0.32, 42.95], [-3.53, 2.11, 40.84], [-0.84, 1.21, 40.84], [-0.84, 1.21, 38.74], [-1.74, 3.01, 38.74], [-2.63, 0.32, 38.74], [-3.53, 2.11, 36.63], [-0.84, 1.21, 36.63], [-0.84, 1.2, 34.54], [-1.72, 3.01, 34.44], [-2.61, 0.32, 34.61], [-3.67, 2.07, 32.52], [-0.92, 1.06, 32.39], [-0.88, 1.17, 30.38], [-2.06, 2.9, 30.31], [-2.72, 0.44, 30.02], [-5.32, 5.69, 49.14], [-2.64, 4.8, 49.23], [-2.63, 4.8, 47.15], [-3.53, 6.59, 47.14], [-4.43, 3.9, 47.14], [-5.32, 5.69, 45.02], [-2.64, 4.8, 45.04], [-2.63, 4.8, 42.95], [-3.53, 6.59, 42.95], [-4.43, 3.9, 42.95], [-5.32, 5.7, 40.84], [-2.63, 4.8, 40.84], [-2.63, 4.8, 38.74], [-3.53, 6.59, 38.74], [-4.43, 3.9, 38.74], [-5.32, 5.7, 36.63], [-2.63, 4.8, 36.63], [-2.62, 4.79, 34.53], [-3.51, 6.58, 34.52], [-4.39, 3.92, 34.57], [-5.32, 5.71, 32.35], [-2.59, 4.79, 32.28], [-2.45, 4.89, 30.23], [-3.37, 6.61, 30.41], [-3.82, 4.23, 28.86], [-1.74, 7.49, 49.14], [-8.02, 6.59, 49.23], [-8.01, 6.59, 47.15], [-8.91, 8.38, 47.14], [-0.84, 5.69, 47.14], [-1.74, 7.49, 45.02], [-8.01, 6.59, 45.04], [-8.01, 6.59, 42.95], [-8.91, 8.39, 42.95], [-0.84, 5.7, 42.95], [-1.74, 7.49, 40.84], [-8.01, 6.59, 40.84], [-8.01, 6.59, 38.74], [-8.91, 8.39, 38.74], [-0.84, 5.7, 38.74], [-1.74, 7.49, 36.63], [-8.01, 6.59, 36.63], [-8.03, 6.61, 34.54], [-8.88, 8.38, 34.48], [-0.85, 5.72, 34.47], [-1.89, 7.53, 32.47], [-8.24, 6.57, 32.1], [-7.86, 6.55, 30.09], [-8.94, 8.4, 29.56], [-0.57, 5.25, 29.49], [-8.91, 3.9, 49.14], [-6.22, 3.0, 49.23], [-6.22, 3.0, 47.15], [-7.12, 4.8, 47.14], [-8.01, 2.11, 47.14], [-8.91, 3.9, 45.02], [-6.22, 3.01, 45.04], [-6.22, 3.01, 42.95], [-7.12, 4.8, 42.95], [-8.01, 2.11, 42.95], [-8.91, 3.9, 40.84], [-6.22, 3.01, 40.84], [-6.22, 3.01, 38.74], [-7.12, 4.8, 38.74], [-8.01, 2.11, 38.74], [-8.91, 3.9, 36.63], [-6.22, 3.01, 36.63], [-6.22, 3.02, 34.56], [-7.16, 4.83, 34.52], [-8.05, 2.12, 34.55], [-8.76, 3.88, 32.45], [-6.17, 3.03, 32.59], [-6.81, 2.94, 29.4], [-6.86, 4.76, 30.23], [-8.12, 2.09, 30.62]], "largest_force_eV_per_A": 0.071}, "notes_on_the_results": {"warnings": ["ScPtSb's bare levels, and so the dipole, are those of its partly filled plane, and may be far from a real surface's. So may the line-up, where the crystals hardly bond.", "The slab of BaSnO₃ carries a field, by which its levels are put 0.12 eV higher at the interface than in its middle. The values are less sure for that.", "In r²SCAN's narrower gaps the two crystals' bands overlap, so charge that passes between them may make the offsets too small.", "The joined cell has rearranged, moving an atom of Sc in ScPtSb by 3.0 Å and an atom of O in BaSnO₃ by 1.6 Å, and another search could end elsewhere.", "The crystals have begun to react or mix, and the values include that. These atoms have lost at least half of their shortest bonds to their own crystal, and are bonded to the other: 1 Sc of ScPtSb (from Pt to O) and 2 O of BaSnO₃ (from Sn to Sc)."]}, "run_times": ["structure search with the learned potential PET-MAD and D3 (209 atoms): 855 s on 16 vCPUs (AMD EPYC).", "r²SCAN+rVV10 potentials and edges of a bulk crystal in our DFT code, 2 runs (3 to 5 atoms): 5 to 8 s each on 16 vCPUs (AMD EPYC).", "HSE06 band edges of a bulk crystal in our DFT code, 2 runs (3 to 5 atoms): 6 to 10 s each on 16 vCPUs (AMD EPYC).", "r²SCAN+rVV10 relaxation of a slab in our DFT code, 5 runs (84 to 209 atoms): 63 to 2,263 s each on 16 vCPUs (Intel Xeon).", "r²SCAN+rVV10 single point of a slab in our DFT code, 2 runs (209 atoms): 443 to 453 s each on 60 vCPUs (Intel Xeon).", "r²SCAN+rVV10 single point of a slab in our DFT code, 3 runs (84 to 125 atoms): 76 to 139 s each on 16 vCPUs (AMD EPYC, Intel Xeon)."]}